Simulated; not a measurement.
{"series": "Thermal ALD on tetragonal MoSi₂(110) from MoF6", "what_changes": "the co-reactant", "about": "These values are gathered from the members' own records, and the series may have further members that aren't given here. A pair of members is compared in the methods that have both. The methods disagree on it if two put it in opposite orders, each by more than any stated margin, and it's otherwise too close to tell if one is within that margin. Signs are counted likewise. A percentage is null where the mean size is within the margin. Agreement between methods doesn't show that they're right.", "quantities": [{"quantity": "the lowest temperature at which the film grows, limited or not, in K", "methods_and_checks": ["Our own mean-field simulations of thermal ALD on one face of the film, every 25 °C from 50 to 650 °C, with rate constants from plane-wave DFT: rev-vdW-DF2's structures and vibrations, and each functional's single points. Doses are 10 Pa of the precursor for 2 s and 100 Pa of each co-reactant for 10 s. optB88-vdW is close kin to rev-vdW-DF2, and RPBE has no dispersion, which can give a molecule a false barrier to landing. The model has only the film's own surface and buries free carbon only where a quantity says so, so it can miss the decomposition that ends a real window. It assumes that by-products never return, so that an uphill cycle can run, that a dose of Si or B limits itself, and that just one layer of a compound film can react in a cycle, and mixes freely. It also assumes that H and a co-reactant's own species don't crowd the precursor's, though in DFT's layers they do. Many windows rest on that, so a note gives rev-vdW-DF2's value with shared crowding where it differs. Each cycle has its own list of steps, whose choice can change a carbon-bearing precursor's growth hundreds of times, and decide whether there is any. A full layer can jam, since a step's products need their whole size in it, which can give a false lack of growth. Growth can be very sensitive to those sizes: making one residue 7% smaller cut one cycle's a hundredfold, and giving fragments that differ only in H their own sizes, in place of one, moved some onsets by over 200 K, in several functionals alike. Growth counts as the film's where it's near its composition, the precursor doesn't go on depositing with its residues, and no one foreign solid stays favoured, with over one atom a nm² of its foreign elements on the face, through all the doses (in unlimited growth, the precursor's) of the last cycle, or of most of the last ones where they swing. One usually is after some dose, so a real film may be impure. Growth doesn't count as self-limited where a longer dose of the precursor, or of a co-reactant with Al or Zn, was found to raise the deposit steeply, to several layers. All four functionals put every checked deposition from a halide, a carbonyl or RuO4 too far uphill, by about half of its enthalpy's mean size, so a lack of growth, or etching, may be false even where they agree. This model missed our pass mark against published processes (70% of each outcome right, and temperatures within 50 K, better than guessing their median and 75% in order). So did an earlier version, whose cases guided its changes. It ran at its own doses, on flat faces, and is fitted to no case, but wasn't built blind to any. Growth counted, self-limited or not, at any temperature that the paper tried, unless one foreign solid stayed favoured. The figures are rev-vdW-DF2's. Its new cases are too few for a pass. Of 6 processes that grew the metal, it grew it in 3, but all of those are just old cases with one more dose. In 6 that grew an oxide or a nitride, it grew no metal, but nothing else either. For 7 precursors, its temperatures of decomposition were a mean 219 K from the published ones (42% of the absolute temperature; +162 K with its sign), or 120 K (23%; +40 K) if their carbon can become graphite, against 85 K for guessing their median. Many of the published ones are only upper bounds, and one is disputed. On the old cases, which are no test of the changes, it grew the metal in 19 of the 24 that did (RPBE in 4, and rev-vdW-DF2 in 2 if every adsorbate crowds every other), and wrongly in 3 of the 11 that didn't. It was off by 78 K (16%; +58 K) in 18 lowest reported temperatures of growth, against 47 K for guessing, and by 267 K (50%; +255 K) in 8 of decomposition, or 126 K (24%; +37 K) with graphite, against 86 K. Temperatures outside 50 to 650 °C count as those ends, and without graphite 9 of the 15 precursors didn't decompose below 650 °C. Most of the processes that grew the metal burn the ligands of Ru, Rh or Ir, and none confirms the model's growth from a chloride, or of a silicide or an aluminide. The model also missed our pass mark on published processes for Co, Cu, Ni, Pt, W and four nitrides, with no silicide or aluminide among them. They were listed beforehand, but the model was then changed after runs on closely related cycles, and a few weren't calculated. In rev-vdW-DF2 it grew the metal in 13 of 15 that did (7 if every adsorbate crowds every other, and 4 in RPBE), though two of those were only a Cu precursor's own decomposition. The count stayed at 13 until more of nitrogen's steps were added, which made it 14, but that came after these results had been seen, so the gain is no test. It grew the metal in just 2 of 12 more that had been set aside as poorer tests. It grew a conducting nitride in 2 of 10 that did, and only from 450 °C. Of 28 that gave an oxide, another nitride or nothing, it wrongly grew the conductor in 11 (4 with that crowding), and nothing in 14. With O₂ or O₃ as the only co-reactant, all 12 processes of Co, Cu, Ni and W really gave oxides, but it gave the metal in 7. It was off by a mean 122 K (23% of the absolute temperature; +89 K with its sign) in 11 lowest reported temperatures of growth, most of all on the nitrides, against 79 K for guessing their median. In 11 temperatures of decomposition, many only bounds and none on Cu or Ni, it was off by 264 K (51%; +264 K), or 135 K (26%; +84 K) with graphite, against 66 K. Those figures count as 650 °C the 2 that didn't grow below that, and the 7 that didn't decompose (1 with graphite)."], "members": [{"member": "Si2Cl6 and then H2", "note": "Perhaps lower in optB88-vdW. With shared crowding, 373 K. At 250 °C rev-vdW-DF2 favours solid MoF3 after MoF6, by 0.34 eV an atom. The model keeps such atoms on top, for another dose to remove, so a real film may be less pure, or that solid. MoF4 or MoF5 leaves as fast as its vapour pressure in the model allows at 125 °C in rev-vdW-DF2; 50 °C in r²SCAN+rVV10; 50 °C in optB88-vdW. That rate is an upper bound, and the pressure can be several powers of ten off, so any etching, onset or end of growth there is unsure. In rev-vdW-DF2 at 50 to 400 °C a dose converts or removes nearly all of the main solid in the one layer within reach, so with a deeper reach it might go on. Near or below the simulated amounts of F*, DFT's layers rebuild the face or react, so their saturation is unsure, and a real face may go on reacting.", "rev-vdW-DF2": 348.0, "r²SCAN+rVV10": 523.0, "optB88-vdW": 323.0, "RPBE": 373.0}, {"member": "Si2H6", "note": "With shared crowding, 373 K. At 250 °C rev-vdW-DF2 favours solid MoF3 after MoF6, by 0.34 eV an atom. The model keeps such atoms on top, for another dose to remove, so a real film may be less pure, or that solid. MoF4 or MoF5 leaves as fast as its vapour pressure in the model allows at 100 to 125 °C in rev-vdW-DF2; 50 to 75 °C in r²SCAN+rVV10; 50 °C in optB88-vdW. That rate is an upper bound, and the pressure can be several powers of ten off, so any etching, onset or end of growth there is unsure. In rev-vdW-DF2 at 100 to 400 °C a dose converts or removes nearly all of the main solid in the one layer within reach, so with a deeper reach it might go on. Near or below the simulated amounts of F*, DFT's layers rebuild the face or react, so their saturation is unsure, and a real face may go on reacting.", "rev-vdW-DF2": 348.0, "r²SCAN+rVV10": 523.0, "optB88-vdW": 348.0, "RPBE": 398.0}, {"member": "Si3H8", "note": "With shared crowding, 373 K. At 250 °C rev-vdW-DF2 favours solid MoF3 after MoF6, by 0.34 eV an atom. The model keeps such atoms on top, for another dose to remove, so a real film may be less pure, or that solid. MoF4 or MoF5 leaves as fast as its vapour pressure in the model allows at 100 to 125 °C in rev-vdW-DF2; 50 to 75 °C in r²SCAN+rVV10; 50 °C in optB88-vdW. That rate is an upper bound, and the pressure can be several powers of ten off, so any etching, onset or end of growth there is unsure. In rev-vdW-DF2 at 100 to 400 °C a dose converts or removes nearly all of the main solid in the one layer within reach, so with a deeper reach it might go on. Near or below the simulated amounts of F*, DFT's layers rebuild the face or react, so their saturation is unsure, and a real face may go on reacting.", "rev-vdW-DF2": 348.0, "r²SCAN+rVV10": 523.0, "optB88-vdW": 348.0, "RPBE": 398.0}, {"member": "SiCl4 and then H2", "note": "None up to 923 K in rev-vdW-DF2, r²SCAN+rVV10, optB88-vdW and RPBE. Near or below the simulated amounts of F*, DFT's layers rebuild the face or react, so their saturation is unsure, and a real face may go on reacting."}, {"member": "SiH2I2", "note": "With shared crowding, 373 K. At 250 °C rev-vdW-DF2 favours solid MoF3 after MoF6, by 0.34 eV an atom. The model keeps such atoms on top, for another dose to remove, so a real film may be less pure, or that solid. MoF4 or MoF5 leaves as fast as its vapour pressure in the model allows at 100 to 125 °C in rev-vdW-DF2; 50 to 75 °C in r²SCAN+rVV10; 50 °C in optB88-vdW. That rate is an upper bound, and the pressure can be several powers of ten off, so any etching, onset or end of growth there is unsure. In rev-vdW-DF2 at 100 to 400 °C a dose converts or removes nearly all of the main solid in the one layer within reach, so with a deeper reach it might go on. Near or below the simulated amounts of F*, DFT's layers rebuild the face or react, so their saturation is unsure, and a real face may go on reacting.", "rev-vdW-DF2": 348.0, "r²SCAN+rVV10": 523.0, "optB88-vdW": 348.0, "RPBE": 398.0}, {"member": "SiH3CH3", "note": "None up to 923 K in rev-vdW-DF2, r²SCAN+rVV10, optB88-vdW and RPBE. With shared crowding, 598 K. MoF4 or MoF5 leaves as fast as its vapour pressure in the model allows at 100 to 125 °C in rev-vdW-DF2; 50 °C in r²SCAN+rVV10; 50 °C in optB88-vdW. That rate is an upper bound, and the pressure can be several powers of ten off, so any etching, onset or end of growth there is unsure. Near or below the simulated amounts of F*, DFT's layers rebuild the face or react, so their saturation is unsure, and a real face may go on reacting."}, {"member": "SiH3Cl", "note": "Perhaps lower in optB88-vdW. With shared crowding, 373 K. At 250 °C rev-vdW-DF2 favours solid MoF3 after MoF6, by 0.34 eV an atom. The model keeps such atoms on top, for another dose to remove, so a real film may be less pure, or that solid. MoF4 or MoF5 leaves as fast as its vapour pressure in the model allows at 100 to 125 °C in rev-vdW-DF2; 50 to 75 °C in r²SCAN+rVV10; 50 °C in optB88-vdW. That rate is an upper bound, and the pressure can be several powers of ten off, so any etching, onset or end of growth there is unsure. At 125 °C in rev-vdW-DF2 the cycles don't settle, but swing, and their mean is given. Such swings need the model's uniform layer, and may not be real. In rev-vdW-DF2 at 125 to 400 °C a dose converts or removes nearly all of the main solid in the one layer within reach, so with a deeper reach it might go on. Near or below the simulated amounts of F*, DFT's layers rebuild the face or react, so their saturation is unsure, and a real face may go on reacting.", "rev-vdW-DF2": 348.0, "r²SCAN+rVV10": 523.0, "optB88-vdW": 323.0, "RPBE": 398.0}, {"member": "SiH3N(CH3)2", "note": "None up to 923 K in rev-vdW-DF2, r²SCAN+rVV10, optB88-vdW and RPBE. The cycles already deposit from 473 K in rev-vdW-DF2 (solid C), 573 K in r²SCAN+rVV10 (solid C), 498 K in optB88-vdW (solid C) and 398 K in RPBE (solid C), and only the favouring of that solid keeps this from counting. How much of it would form wasn't calculated. That rate is an upper bound, and the pressure can be several powers of ten off, so any etching, onset or end of growth there is unsure. At 175 °C in RPBE the cycles don't settle, but swing, and their mean is given. Such swings need the model's uniform layer, and may not be real. In rev-vdW-DF2 at 200 to 400 °C a dose converts or removes nearly all of the main solid in the one layer within reach, so with a deeper reach it might go on. Near or below the simulated amounts of F*, DFT's layers rebuild the face or react, so their saturation is unsure, and a real face may go on reacting."}, {"member": "SiH4", "note": "With shared crowding, 373 K. At 250 °C rev-vdW-DF2 favours solid MoF3 after MoF6, by 0.34 eV an atom. The model keeps such atoms on top, for another dose to remove, so a real film may be less pure, or that solid. MoF4 or MoF5 leaves as fast as its vapour pressure in the model allows at 100 to 125 °C in rev-vdW-DF2; 50 to 75 °C in r²SCAN+rVV10; 50 °C in optB88-vdW. That rate is an upper bound, and the pressure can be several powers of ten off, so any etching, onset or end of growth there is unsure. In rev-vdW-DF2 at 125 to 400 °C a dose converts or removes nearly all of the main solid in the one layer within reach, so with a deeper reach it might go on. Near or below the simulated amounts of F*, DFT's layers rebuild the face or react, so their saturation is unsure, and a real face may go on reacting.", "rev-vdW-DF2": 348.0, "r²SCAN+rVV10": 523.0, "optB88-vdW": 348.0, "RPBE": 398.0}, {"member": "SiH4 and then H2", "note": "Perhaps lower in optB88-vdW. At 250 °C rev-vdW-DF2 favours solid MoF3 after MoF6, by 0.34 eV an atom. The model keeps such atoms on top, for another dose to remove, so a real film may be less pure, or that solid. MoF4 or MoF5 leaves as fast as its vapour pressure in the model allows at 125 °C in rev-vdW-DF2; 50 °C in r²SCAN+rVV10; 50 °C in optB88-vdW. That rate is an upper bound, and the pressure can be several powers of ten off, so any etching, onset or end of growth there is unsure. In rev-vdW-DF2 at 100 to 400 °C a dose converts or removes nearly all of the main solid in the one layer within reach, so with a deeper reach it might go on. Near or below the simulated amounts of F*, DFT's layers rebuild the face or react, so their saturation is unsure, and a real face may go on reacting.", "rev-vdW-DF2": 348.0, "r²SCAN+rVV10": 523.0, "optB88-vdW": 323.0, "RPBE": 373.0}, {"member": "SiHCl3 and then H2", "note": "Perhaps lower in rev-vdW-DF2 and optB88-vdW. With shared crowding, 373 K. At 225 °C rev-vdW-DF2 favours solid MoF3 after MoF6, by 0.33 eV an atom. The model keeps such atoms on top, for another dose to remove, so a real film may be less pure, or that solid. MoF4 or MoF5 leaves as fast as its vapour pressure in the model allows at 100 to 125 °C in rev-vdW-DF2; 50 °C in optB88-vdW. That rate is an upper bound, and the pressure can be several powers of ten off, so any etching, onset or end of growth there is unsure. In rev-vdW-DF2 at 75 to 400 °C a dose converts or removes nearly all of the main solid in the one layer within reach, so with a deeper reach it might go on. Near or below the simulated amounts of F*, DFT's layers rebuild the face or react, so their saturation is unsure, and a real face may go on reacting.", "rev-vdW-DF2": 323.0, "r²SCAN+rVV10": 523.0, "optB88-vdW": 323.0, "RPBE": 373.0}], "agreement": {"margin": 25.0, "all methods but RPBE": {"on_each_member's_sign": {"agree": 8, "disagree": 0}, "on_each_pair's_order": {"agree": 0, "disagree": 0, "too_close_to_tell": 28}}, "all methods": {"on_each_member's_sign": {"agree": 8, "disagree": 0}, "on_each_pair's_order": {"agree": 0, "disagree": 0, "too_close_to_tell": 28}}, "r²SCAN+rVV10 against rev-vdW-DF2": {"on_each_member's_sign": {"agree": 8, "disagree": 0}, "on_each_pair's_order": {"agree": 0, "disagree": 0, "too_close_to_tell": 28}, "mean_difference": 178.0, "mean_absolute_difference_as_percent_of_the_mean_size": 51.6, "mean_absolute_difference_in_changes_between_members_as_percent_of_their_mean_size": null}, "optB88-vdW against rev-vdW-DF2": {"on_each_member's_sign": {"agree": 8, "disagree": 0}, "on_each_pair's_order": {"agree": 0, "disagree": 0, "too_close_to_tell": 28}, "mean_difference": -9.38, "mean_absolute_difference_as_percent_of_the_mean_size": 2.7, "mean_absolute_difference_in_changes_between_members_as_percent_of_their_mean_size": null}, "RPBE against rev-vdW-DF2": {"on_each_member's_sign": {"agree": 8, "disagree": 0}, "on_each_pair's_order": {"agree": 0, "disagree": 0, "too_close_to_tell": 28}, "mean_difference": 43.8, "mean_absolute_difference_as_percent_of_the_mean_size": 12.7, "mean_absolute_difference_in_changes_between_members_as_percent_of_their_mean_size": null}}}, {"quantity": "the width of the film's window of self-limited growth up to 400 °C, in K (25 for each temperature in it)", "methods_and_checks": ["Our own mean-field simulations of thermal ALD on one face of the film, every 25 °C from 50 to 650 °C, with rate constants from plane-wave DFT: rev-vdW-DF2's structures and vibrations, and each functional's single points. Doses are 10 Pa of the precursor for 2 s and 100 Pa of each co-reactant for 10 s. optB88-vdW is close kin to rev-vdW-DF2, and RPBE has no dispersion, which can give a molecule a false barrier to landing. The model has only the film's own surface and buries free carbon only where a quantity says so, so it can miss the decomposition that ends a real window. It assumes that by-products never return, so that an uphill cycle can run, that a dose of Si or B limits itself, and that just one layer of a compound film can react in a cycle, and mixes freely. It also assumes that H and a co-reactant's own species don't crowd the precursor's, though in DFT's layers they do. Many windows rest on that, so a note gives rev-vdW-DF2's value with shared crowding where it differs. Each cycle has its own list of steps, whose choice can change a carbon-bearing precursor's growth hundreds of times, and decide whether there is any. A full layer can jam, since a step's products need their whole size in it, which can give a false lack of growth. Growth can be very sensitive to those sizes: making one residue 7% smaller cut one cycle's a hundredfold, and giving fragments that differ only in H their own sizes, in place of one, moved some onsets by over 200 K, in several functionals alike. Growth counts as the film's where it's near its composition, the precursor doesn't go on depositing with its residues, and no one foreign solid stays favoured, with over one atom a nm² of its foreign elements on the face, through all the doses (in unlimited growth, the precursor's) of the last cycle, or of most of the last ones where they swing. One usually is after some dose, so a real film may be impure. Growth doesn't count as self-limited where a longer dose of the precursor, or of a co-reactant with Al or Zn, was found to raise the deposit steeply, to several layers. All four functionals put every checked deposition from a halide, a carbonyl or RuO4 too far uphill, by about half of its enthalpy's mean size, so a lack of growth, or etching, may be false even where they agree. This model missed our pass mark against published processes (70% of each outcome right, and temperatures within 50 K, better than guessing their median and 75% in order). So did an earlier version, whose cases guided its changes. It ran at its own doses, on flat faces, and is fitted to no case, but wasn't built blind to any. Growth counted, self-limited or not, at any temperature that the paper tried, unless one foreign solid stayed favoured. The figures are rev-vdW-DF2's. Its new cases are too few for a pass. Of 6 processes that grew the metal, it grew it in 3, but all of those are just old cases with one more dose. In 6 that grew an oxide or a nitride, it grew no metal, but nothing else either. For 7 precursors, its temperatures of decomposition were a mean 219 K from the published ones (42% of the absolute temperature; +162 K with its sign), or 120 K (23%; +40 K) if their carbon can become graphite, against 85 K for guessing their median. Many of the published ones are only upper bounds, and one is disputed. On the old cases, which are no test of the changes, it grew the metal in 19 of the 24 that did (RPBE in 4, and rev-vdW-DF2 in 2 if every adsorbate crowds every other), and wrongly in 3 of the 11 that didn't. It was off by 78 K (16%; +58 K) in 18 lowest reported temperatures of growth, against 47 K for guessing, and by 267 K (50%; +255 K) in 8 of decomposition, or 126 K (24%; +37 K) with graphite, against 86 K. Temperatures outside 50 to 650 °C count as those ends, and without graphite 9 of the 15 precursors didn't decompose below 650 °C. Most of the processes that grew the metal burn the ligands of Ru, Rh or Ir, and none confirms the model's growth from a chloride, or of a silicide or an aluminide. The model also missed our pass mark on published processes for Co, Cu, Ni, Pt, W and four nitrides, with no silicide or aluminide among them. They were listed beforehand, but the model was then changed after runs on closely related cycles, and a few weren't calculated. In rev-vdW-DF2 it grew the metal in 13 of 15 that did (7 if every adsorbate crowds every other, and 4 in RPBE), though two of those were only a Cu precursor's own decomposition. The count stayed at 13 until more of nitrogen's steps were added, which made it 14, but that came after these results had been seen, so the gain is no test. It grew the metal in just 2 of 12 more that had been set aside as poorer tests. It grew a conducting nitride in 2 of 10 that did, and only from 450 °C. Of 28 that gave an oxide, another nitride or nothing, it wrongly grew the conductor in 11 (4 with that crowding), and nothing in 14. With O₂ or O₃ as the only co-reactant, all 12 processes of Co, Cu, Ni and W really gave oxides, but it gave the metal in 7. It was off by a mean 122 K (23% of the absolute temperature; +89 K with its sign) in 11 lowest reported temperatures of growth, most of all on the nitrides, against 79 K for guessing their median. In 11 temperatures of decomposition, many only bounds and none on Cu or Ni, it was off by 264 K (51%; +264 K), or 135 K (26%; +84 K) with graphite, against 66 K. Those figures count as 650 °C the 2 that didn't grow below that, and the 7 that didn't decompose (1 with graphite)."], "members": [{"member": "Si2Cl6 and then H2", "note": "With shared crowding, 175 K. At 250 °C rev-vdW-DF2 favours solid MoF3 after MoF6, by 0.34 eV an atom. The model keeps such atoms on top, for another dose to remove, so a real film may be less pure, or that solid. MoF4 or MoF5 leaves as fast as its vapour pressure in the model allows at 125 °C in rev-vdW-DF2; 50 °C in r²SCAN+rVV10; 50 °C in optB88-vdW. That rate is an upper bound, and the pressure can be several powers of ten off, so any etching, onset or end of growth there is unsure. In rev-vdW-DF2 at 50 to 400 °C a dose converts or removes nearly all of the main solid in the one layer within reach, so with a deeper reach it might go on. Near or below the simulated amounts of F*, DFT's layers rebuild the face or react, so their saturation is unsure, and a real face may go on reacting.", "r²SCAN+rVV10": 175.0}, {"member": "Si2H6", "note": "At 250 °C rev-vdW-DF2 favours solid MoF3 after MoF6, by 0.34 eV an atom. The model keeps such atoms on top, for another dose to remove, so a real film may be less pure, or that solid. MoF4 or MoF5 leaves as fast as its vapour pressure in the model allows at 100 to 125 °C in rev-vdW-DF2; 50 to 75 °C in r²SCAN+rVV10; 50 °C in optB88-vdW. That rate is an upper bound, and the pressure can be several powers of ten off, so any etching, onset or end of growth there is unsure. In rev-vdW-DF2 at 100 to 400 °C a dose converts or removes nearly all of the main solid in the one layer within reach, so with a deeper reach it might go on. Near or below the simulated amounts of F*, DFT's layers rebuild the face or react, so their saturation is unsure, and a real face may go on reacting.", "r²SCAN+rVV10": 175.0}, {"member": "Si3H8", "note": "With shared crowding, 250 K. At 250 °C rev-vdW-DF2 favours solid MoF3 after MoF6, by 0.34 eV an atom. The model keeps such atoms on top, for another dose to remove, so a real film may be less pure, or that solid. MoF4 or MoF5 leaves as fast as its vapour pressure in the model allows at 100 to 125 °C in rev-vdW-DF2; 50 to 75 °C in r²SCAN+rVV10; 50 °C in optB88-vdW. That rate is an upper bound, and the pressure can be several powers of ten off, so any etching, onset or end of growth there is unsure. In rev-vdW-DF2 at 100 to 400 °C a dose converts or removes nearly all of the main solid in the one layer within reach, so with a deeper reach it might go on. Near or below the simulated amounts of F*, DFT's layers rebuild the face or react, so their saturation is unsure, and a real face may go on reacting.", "r²SCAN+rVV10": 175.0}, {"member": "SiCl4 and then H2", "note": "Near or below the simulated amounts of F*, DFT's layers rebuild the face or react, so their saturation is unsure, and a real face may go on reacting.", "rev-vdW-DF2": 0.0, "r²SCAN+rVV10": 0.0, "optB88-vdW": 0.0, "RPBE": 0.0}, {"member": "SiH2I2", "note": "With shared crowding, 225 K. At 250 °C rev-vdW-DF2 favours solid MoF3 after MoF6, by 0.34 eV an atom. The model keeps such atoms on top, for another dose to remove, so a real film may be less pure, or that solid. MoF4 or MoF5 leaves as fast as its vapour pressure in the model allows at 100 to 125 °C in rev-vdW-DF2; 50 to 75 °C in r²SCAN+rVV10; 50 °C in optB88-vdW. That rate is an upper bound, and the pressure can be several powers of ten off, so any etching, onset or end of growth there is unsure. In rev-vdW-DF2 at 100 to 400 °C a dose converts or removes nearly all of the main solid in the one layer within reach, so with a deeper reach it might go on. Near or below the simulated amounts of F*, DFT's layers rebuild the face or react, so their saturation is unsure, and a real face may go on reacting.", "r²SCAN+rVV10": 175.0}, {"member": "SiH3CH3", "note": "With shared crowding, 50 K. MoF4 or MoF5 leaves as fast as its vapour pressure in the model allows at 100 to 125 °C in rev-vdW-DF2; 50 °C in r²SCAN+rVV10; 50 °C in optB88-vdW. That rate is an upper bound, and the pressure can be several powers of ten off, so any etching, onset or end of growth there is unsure. Near or below the simulated amounts of F*, DFT's layers rebuild the face or react, so their saturation is unsure, and a real face may go on reacting.", "rev-vdW-DF2": 0.0, "r²SCAN+rVV10": 0.0, "optB88-vdW": 0.0, "RPBE": 0.0}, {"member": "SiH3Cl", "note": "With shared crowding, 200 K. At 250 °C rev-vdW-DF2 favours solid MoF3 after MoF6, by 0.34 eV an atom. The model keeps such atoms on top, for another dose to remove, so a real film may be less pure, or that solid. MoF4 or MoF5 leaves as fast as its vapour pressure in the model allows at 100 to 125 °C in rev-vdW-DF2; 50 to 75 °C in r²SCAN+rVV10; 50 °C in optB88-vdW. That rate is an upper bound, and the pressure can be several powers of ten off, so any etching, onset or end of growth there is unsure. At 125 °C in rev-vdW-DF2 the cycles don't settle, but swing, and their mean is given. Such swings need the model's uniform layer, and may not be real. In rev-vdW-DF2 at 125 to 400 °C a dose converts or removes nearly all of the main solid in the one layer within reach, so with a deeper reach it might go on. Near or below the simulated amounts of F*, DFT's layers rebuild the face or react, so their saturation is unsure, and a real face may go on reacting.", "r²SCAN+rVV10": 175.0}, {"member": "SiH3N(CH3)2", "note": "That rate is an upper bound, and the pressure can be several powers of ten off, so any etching, onset or end of growth there is unsure. At 175 °C in RPBE the cycles don't settle, but swing, and their mean is given. Such swings need the model's uniform layer, and may not be real. In rev-vdW-DF2 at 200 to 400 °C a dose converts or removes nearly all of the main solid in the one layer within reach, so with a deeper reach it might go on. Near or below the simulated amounts of F*, DFT's layers rebuild the face or react, so their saturation is unsure, and a real face may go on reacting.", "rev-vdW-DF2": 0.0, "r²SCAN+rVV10": 0.0, "optB88-vdW": 0.0, "RPBE": 0.0}, {"member": "SiH4", "note": "With shared crowding, 250 K. At 250 °C rev-vdW-DF2 favours solid MoF3 after MoF6, by 0.34 eV an atom. The model keeps such atoms on top, for another dose to remove, so a real film may be less pure, or that solid. MoF4 or MoF5 leaves as fast as its vapour pressure in the model allows at 100 to 125 °C in rev-vdW-DF2; 50 to 75 °C in r²SCAN+rVV10; 50 °C in optB88-vdW. That rate is an upper bound, and the pressure can be several powers of ten off, so any etching, onset or end of growth there is unsure. In rev-vdW-DF2 at 125 to 400 °C a dose converts or removes nearly all of the main solid in the one layer within reach, so with a deeper reach it might go on. Near or below the simulated amounts of F*, DFT's layers rebuild the face or react, so their saturation is unsure, and a real face may go on reacting.", "r²SCAN+rVV10": 175.0}, {"member": "SiH4 and then H2", "note": "At 250 °C rev-vdW-DF2 favours solid MoF3 after MoF6, by 0.34 eV an atom. The model keeps such atoms on top, for another dose to remove, so a real film may be less pure, or that solid. MoF4 or MoF5 leaves as fast as its vapour pressure in the model allows at 125 °C in rev-vdW-DF2; 50 °C in r²SCAN+rVV10; 50 °C in optB88-vdW. That rate is an upper bound, and the pressure can be several powers of ten off, so any etching, onset or end of growth there is unsure. In rev-vdW-DF2 at 100 to 400 °C a dose converts or removes nearly all of the main solid in the one layer within reach, so with a deeper reach it might go on. Near or below the simulated amounts of F*, DFT's layers rebuild the face or react, so their saturation is unsure, and a real face may go on reacting.", "r²SCAN+rVV10": 175.0}, {"member": "SiHCl3 and then H2", "note": "With shared crowding, 200 K. At 225 °C rev-vdW-DF2 favours solid MoF3 after MoF6, by 0.33 eV an atom. The model keeps such atoms on top, for another dose to remove, so a real film may be less pure, or that solid. MoF4 or MoF5 leaves as fast as its vapour pressure in the model allows at 100 to 125 °C in rev-vdW-DF2; 50 °C in optB88-vdW. That rate is an upper bound, and the pressure can be several powers of ten off, so any etching, onset or end of growth there is unsure. In rev-vdW-DF2 at 75 to 400 °C a dose converts or removes nearly all of the main solid in the one layer within reach, so with a deeper reach it might go on. Near or below the simulated amounts of F*, DFT's layers rebuild the face or react, so their saturation is unsure, and a real face may go on reacting.", "r²SCAN+rVV10": 175.0}]}]}